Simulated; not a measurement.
{"material": "P4₁2₁2 Ti₅Si₄(001) on P4₁2₁2 TeO₂(101)", "family": "metals on semiconductors and insulators", "design": {"substrate": "TeO2", "film": "Ti5Si4", "fit": 1}, "method": "One abrupt interface between two stoichiometric slabs in vacuum, at 0 K, with the film strained to the substrate. Indices are on the axes of each space group's standard setting. Each crystal was relaxed beforehand in r²SCAN+rVV10 in VASP. The learned potential PET-MAD ranked its faces and endings, and with D3 chose the arrangement, and but for magnetic metals and some other magnets set the film's thinning and inner displacements and each slab's far face, which DFT holds as they are. r²SCAN+rVV10 in our DFT code (PAW, 480 eV, dipole correction) relaxed up to 6 Å on each side of the interface, and the same atoms of each slab alone, for up to three pairs of endings. The values are those of the pair with the highest work of separation less the cost of its two cuts, which is the potential's less what the bare slabs gain in DFT. Band edges are those of the unstrained bulk crystals in HSE06, plus any spin–orbit shift from r²SCAN in VASP, lined up by the atoms' potentials in each slab's middle, and followed to the interface along any field there.", "check_against_measurements": {"summary": "The barriers were compared with published measurements on 249 pairs, whatever face was measured and with a pair's two barriers related by its measured gap, and were 0.45 eV off for electrons and 0.53 for holes (root mean square), with the largest misses on wide gaps. Their differences between two substrates under one metal beat predicting none, though for electrons only narrowly without the gaps of over 5 eV, but those between two metals on one substrate didn't: they were 0.44 eV off against 0.38, though 70% of those measured at 0.2 eV or more had the right sign. The works were compared with those of 62 pairs, mostly from liquid drops on ceramics or glass and then raised by 28% (the median by which the solid metals' calculated surface energies exceed their liquids' measured surface tensions), and were 0.76 J/m² too high on average, most of all on nitrides, SiC and diamond, and their differences were worse than predicting none (1.04 against 0.54 J/m²). The dipole is unchecked. Where two metals' barriers were calculated to differ by 0.65 eV or more, the measured difference was typically a third of that, so a ranking of metals is the calculation's, and may not hold in real contacts. The 25 electron barriers that were calculated at 0.6 eV or less, with 1.5 eV or more for holes, were 0.5 eV too low on average. About a fifth of the library was added after this comparison: most of its magnets, ordered alloys and semimetals, every crystal of over 24 atoms, and those with Pr, Nd or a noble gas. Eleven electron barriers with those metals, seven of them Cr's, were then 0.77 eV off, or 0.43 without Cr on BN, which was 2.2 eV too low. Three more were stopped unfinished.", "properties": {"electron barrier": {"bar": "missed, with an error in a change of substrate of 0.63 eV, against a bar of 0.40 and 1.31 for predicting no change", "least_change_taken_as_resolved": "0.65 eV"}, "hole barrier": {"bar": "missed, with an error in a change of substrate of 0.80 eV, against a bar of 0.40 and 1.71 for predicting no change", "least_change_taken_as_resolved": "0.8 eV"}}, "failed": {"a barrier's change between two metals on one substrate": "an error of 0.44 eV, against a bar of 0.40 and 0.38 for predicting no change", "work of separation": "an error in a change of 1.04 J/m², against a bar of 0.45 and 0.54 for predicting no change"}}, "known_limit": "Against measurements of liquid metals on crystals with a gap, this method's works of separation did worse than predicting no change. They are those of ideal, clean faces, and can be many times the measured ones, above all on diamond, SiC and nitrides.", "warnings": ["Only those faces of Ti₅Si₄ that have small cells were tried, so it may have one of lower energy.", "Nothing tests how far the two crystals would react in time, or whether this interface could be grown. Other faces, endings or oxygen contents can give very different values."], "caution": "Some of these results are doubtful; see the notes after them.", "substrate": {"formula": "TeO2", "space_group": "P4_12_12", "lattice_lengths_A": [4.776, 4.776, 7.6], "face": "(101)", "cells_in_the_ending": 1, "outer_planes_before_relaxing": "TeO₂, TeO at 0.9 Å, O at 1.2 Å, TeO at 1.7 Å", "on_the_relaxed_bare_face": "each element's outermost atom lies at a depth of 0.0 Å for O and 0.1 Å for Te", "hse06_gap_eV": 4.13, "r2scan_rvv10_gap_without_spin_orbit_coupling_eV": 3.46, "spin_orbit_coupling_included": true, "bare_ionisation_energy_eV": 7.07, "bare_electron_affinity_eV": 2.94}, "film": {"formula": "Ti5Si4", "space_group": "P4_12_12", "lattice_lengths_A": [6.679, 6.679, 12.144], "face": "(001)", "cells_in_the_ending": 1, "outer_planes_before_relaxing": "Ti, Ti at 0.4 Å, Si₂ at 0.9 Å, Ti₂ at 1.5 Å", "on_the_relaxed_bare_face": "each element's outermost atom lies at a depth of 0.0 Å for Ti and 0.4 Å for Si", "note": "The lattice lengths are the unstrained crystal's, and the bare levels the strained film's.", "bare_work_function_eV": 3.57}, "fit": "2 cells of Ti₅Si₄(001) on 2 of TeO₂(101), with [1-10] along [10-1], in 85.7 Å² and 192 atoms; the film is strained by +1.1% and −5.0% in the plane and +1.2% along its normal", "values": {"electron_barrier_eV": 1.53, "hole_barrier_eV": 2.59, "work_of_separation_J_per_m2": 3.57, "shortest_distance_across_A": 1.65, "interface_dipole_eV": -0.91}, "standard_errors": {"work_of_separation_J_per_m2": 0.01, "electron_barrier_eV": 0.06, "hole_barrier_eV": 0.06, "interface_dipole_eV": 0.28}, "definitions": {"electron_barrier_eV": "The substrate's conduction edge less the Fermi level.", "hole_barrier_eV": "The Fermi level less the substrate's valence edge.", "work_of_separation_J_per_m2": "The energy to part the interface into two relaxed slabs, with the film still strained.", "shortest_distance_across_A": "The shortest distance between an atom of the substrate and one of the film.", "interface_dipole_eV": "How far joining raises the film's levels against the substrate's, from where a common vacuum level puts them.", "standard_errors": "Rough allowances for tied endings, a field in a slab, charge in r²SCAN's bands or a semimetal's gap on the k-mesh. They aren't statistical, and leave out the method's own error."}, "search": ["the learned potential PET-MAD, with D3's dispersion, relaxed 96 placings of 3 pairs of endings, and has a work of separation of 3.45 J/m² for this one", "TeO₂ ends, before relaxing and in one cell of its face, in TeO₂, TeO at 0.9 Å, O at 1.2 Å, TeO at 1.7 Å", "Ti₅Si₄ ends, before relaxing and in one cell of its face, in Ti, Ti at 0.4 Å, Si₂ at 0.9 Å, Ti₂ at 1.5 Å", "Ti₅Si₄ is chiral, and the search may have laid it in either hand"], "other_endings": ["in the same DFT with Ti₅Si₄ ending in Si, Ti at 0.4 Å, Ti at 0.8 Å, Ti at 1.2 Å (the cut goes through a plane of Si₂, and leaves it partly filled, with Si), which ranks 0.05 J/m² behind: electron barrier 1.41 eV, hole barrier 2.72 eV, dipole −0.35 eV and work of separation 3.58 J/m², with a bare work function of 4.01 eV for Ti₅Si₄ and Si–O nearest across (its joined cell's furthest atom, of Te, moved 3.91 Å; less sure, for a rearranged joined cell and the start of a reaction or of mixing)", "in the same DFT with Ti₅Si₄ ending in Ti, Si₂ at 0.5 Å, Ti₂ at 1.1 Å, Si₂ at 1.8 Å, which ranks 0.67 J/m² behind: electron barrier 1.58 eV, hole barrier 2.55 eV, dipole −0.15 eV and work of separation 2.83 J/m², with a bare work function of 4.37 eV for Ti₅Si₄ and Si–O nearest across (its joined cell's furthest atom, of O, moved 2.59 Å; less sure, for a rearranged joined cell and the start of a reaction or of mixing)", "another pair of endings ties with the first, in this ranking or in the potential's alone, so its values could have come first"], "bonding": "shortest distance across 1.65 Å (Si–O, the film's atom first); contacts within 1.17 times their covalent radii and 0.7 Å of both atoms' shortest: Si–O 2.3 per nm² at 1.65–1.76 Å, Ti–O 15.2 per nm² at 1.71–2.39 Å, Si–Te 1.2 per nm² at 2.62 Å, Ti–Te 2.3 per nm² at 2.76–2.81 Å", "structure": {"cell_A": [[0.0, 8.976, 0.0], [-9.552, 0.0, 0.0], [0.0, 0.0, 46.08]], "symbols": "Te O O O Te O O Te O O O Te Te O O O Te O O Te O O O Te Te O O O Te O O Te O O O Te Te O O O Te O O Te O O O Te Te O O O Te O O Te O O O Te Te O O O Te O O Te O O O Te Te O O O Te O O Te O O O Te Te O O O Te O O Te O O O Te Te O O O Te O O Te O O O Te Te O O O Te O O Te O O O Te Ti Si Si Ti Ti Si Si Ti Ti Ti Si Si Ti Ti Si Si Ti Ti Ti Si Si Ti Ti Si Si Ti Ti Ti Si Si Ti Ti Si Si Ti Ti Ti Si Si Ti Ti Si Si Ti Ti Ti Si Si Ti Ti Si Si Ti Ti Ti Si Si Ti Ti Si Si Ti Ti Ti Si Si Ti Ti Si Si Ti Ti", "substrate_atoms": 120, "positions_from_the_learned_potential_A": [[-0.04, 7.47, 6.98], [-4.05, 5.41, 7.13], [-0.91, 0.23, 6.88], [-0.75, 2.97, 7.38], [-2.1, 1.7, 7.71], [-1.4, 6.71, 8.06], [-3.74, 8.15, 8.47], [-4.61, 4.39, 8.61], [-3.21, 3.12, 8.86], [-3.16, 5.57, 9.75], [-1.66, 1.05, 9.45], [-2.5, 7.32, 9.75], [-0.09, 1.4, 10.89], [-4.12, 7.74, 11.06], [-0.65, 3.18, 11.11], [-1.15, 5.8, 11.61], [-2.28, 4.29, 11.92], [-1.23, 0.51, 12.12], [-3.62, 1.86, 12.54], [-4.67, 7.05, 12.74], [-3.54, 5.57, 13.03], [-3.04, 8.14, 13.55], [-1.73, 3.69, 13.62], [-2.5, 0.96, 13.75], [-0.11, 3.95, 14.95], [-4.12, 1.22, 15.08], [-0.66, 5.74, 15.15], [-1.16, 8.32, 15.67], [-2.28, 6.83, 15.96], [-1.23, 3.05, 16.16], [-3.62, 4.4, 16.58], [-4.67, 0.62, 16.79], [-3.54, 8.11, 17.07], [-3.04, 1.71, 17.6], [-1.73, 6.23, 17.66], [-2.5, 3.5, 17.8], [-0.11, 6.49, 18.99], [-4.12, 3.76, 19.13], [-0.66, 8.29, 19.19], [-1.16, 1.88, 19.72], [-2.28, 0.4, 20.0], [-1.23, 5.59, 20.21], [-3.62, 6.94, 20.63], [-4.73, 3.24, 20.84], [-3.69, 1.64, 21.16], [-2.98, 4.13, 21.48], [-1.69, 8.77, 21.71], [-2.57, 5.93, 21.84], [-9.33, 0.37, 22.77], [-4.13, 5.88, 23.23], [-0.77, 1.96, 23.02], [-1.16, 4.45, 23.87], [-2.14, 2.84, 24.42], [-0.47, 8.41, 24.28], [-4.28, 1.75, 26.53], [-4.88, 5.44, 24.99], [-3.6, 4.2, 25.61], [-3.77, 7.29, 27.27], [-1.41, 4.04, 27.34], [-1.34, 0.35, 26.61], [-4.82, 7.47, 6.98], [-8.83, 5.41, 7.13], [-5.68, 0.23, 6.88], [-5.52, 2.97, 7.38], [-6.88, 1.7, 7.71], [-6.18, 6.71, 8.06], [-8.52, 8.15, 8.47], [-9.38, 4.39, 8.61], [-7.99, 3.12, 8.86], [-7.93, 5.57, 9.75], [-6.44, 1.05, 9.45], [-7.28, 7.32, 9.75], [-4.87, 1.4, 10.89], [-8.89, 7.74, 11.06], [-5.42, 3.18, 11.11], [-5.92, 5.8, 11.61], [-7.05, 4.29, 11.92], [-6.01, 0.51, 12.12], [-8.4, 1.86, 12.54], [-9.44, 7.05, 12.74], [-8.32, 5.57, 13.03], [-7.82, 8.14, 13.55], [-6.51, 3.69, 13.62], [-7.27, 0.96, 13.75], [-4.88, 3.95, 14.95], [-8.9, 1.22, 15.08], [-5.43, 5.74, 15.15], [-5.93, 8.32, 15.67], [-7.05, 6.83, 15.96], [-6.01, 3.05, 16.16], [-8.4, 4.4, 16.58], [-9.44, 0.62, 16.79], [-8.32, 8.11, 17.07], [-7.82, 1.71, 17.6], [-6.51, 6.23, 17.66], [-7.27, 3.5, 17.8], [-4.88, 6.49, 18.99], [-8.9, 3.76, 19.13], [-5.43, 8.29, 19.19], [-5.93, 1.88, 19.72], [-7.05, 0.4, 20.0], [-6.01, 5.59, 20.21], [-8.4, 6.94, 20.63], [-9.49, 3.24, 20.84], [-8.34, 1.73, 21.06], [-7.82, 4.23, 21.63], [-6.36, 8.85, 21.76], [-7.31, 6.0, 21.88], [-4.6, 0.33, 22.74], [-8.74, 6.26, 23.42], [-5.27, 1.93, 23.38], [-6.23, 4.29, 24.19], [-6.91, 2.51, 24.98], [-4.32, 8.58, 24.64], [-7.89, 1.29, 23.91], [-0.7, 6.37, 24.54], [-8.52, 3.44, 25.59], [-9.21, 6.11, 26.23], [-5.7, 4.51, 27.1], [-7.03, 8.56, 26.45], [-9.03, 1.48, 39.06], [-2.08, 1.44, 39.2], [-1.67, 5.96, 38.8], [-1.86, 3.66, 38.2], [-1.89, 8.23, 38.13], [-9.05, 8.55, 37.53], [-4.28, 7.84, 37.47], [-4.26, 1.46, 37.23], [-1.14, 1.46, 36.67], [-7.64, 1.46, 36.2], [-7.59, 7.73, 35.88], [-2.83, 8.63, 35.75], [-0.44, 8.24, 35.19], [-0.47, 3.73, 35.14], [-0.9, 5.98, 34.49], [-9.5, 1.47, 34.36], [-2.81, 1.48, 33.98], [-7.58, 8.92, 33.61], [-2.81, 7.36, 33.23], [-9.5, 7.36, 32.84], [-0.89, 2.88, 32.71], [-0.45, 5.12, 32.03], [-0.45, 0.59, 32.03], [-2.85, 0.24, 31.51], [-7.59, 1.09, 31.35], [-7.66, 7.37, 31.05], [-1.18, 7.37, 30.5], [-4.29, 7.42, 30.1], [-4.27, 1.1, 29.66], [-9.04, 0.2, 29.72], [-1.85, 0.64, 29.23], [-1.83, 5.14, 29.0], [-1.47, 2.81, 28.55], [-2.34, 7.37, 28.15], [-9.1, 7.36, 27.93], [-4.21, 8.92, 26.4], [-4.25, 5.97, 39.06], [-6.86, 5.93, 39.2], [-6.44, 1.47, 38.8], [-6.64, 8.14, 38.2], [-6.66, 3.74, 38.13], [-4.28, 4.07, 37.53], [-9.06, 3.35, 37.47], [-9.03, 5.95, 37.23], [-5.91, 5.95, 36.67], [-2.86, 5.95, 36.2], [-2.81, 3.24, 35.88], [-7.6, 4.14, 35.75], [-5.22, 3.75, 35.19], [-5.25, 8.22, 35.14], [-5.68, 1.49, 34.49], [-4.72, 5.96, 34.36], [-7.58, 5.96, 33.98], [-2.8, 4.43, 33.61], [-7.59, 2.87, 33.23], [-4.72, 2.89, 32.83], [-5.66, 7.37, 32.71], [-5.25, 0.64, 32.03], [-5.23, 5.1, 32.0], [-7.59, 4.7, 31.41], [-2.81, 5.59, 31.34], [-2.84, 2.91, 31.0], [-5.93, 2.9, 30.47], [-9.13, 2.87, 30.22], [-9.03, 5.53, 29.66], [-4.24, 4.74, 29.7], [-6.59, 4.99, 28.8], [-6.66, 0.67, 29.02], [-6.46, 7.31, 28.72], [-7.45, 2.77, 28.27], [-4.52, 3.2, 27.65], [-9.06, 4.35, 27.1]], "relaxed_positions_A": [[-0.04, 7.47, 6.98], [-4.05, 5.41, 7.13], [-0.91, 0.23, 6.88], [-0.75, 2.97, 7.38], [-2.1, 1.7, 7.71], [-1.4, 6.71, 8.06], [-3.74, 8.15, 8.47], [-4.61, 4.39, 8.61], [-3.21, 3.12, 8.86], [-3.16, 5.57, 9.75], [-1.66, 1.05, 9.45], [-2.5, 7.32, 9.75], [-0.09, 1.4, 10.89], [-4.12, 7.74, 11.06], [-0.65, 3.18, 11.11], [-1.15, 5.8, 11.61], [-2.28, 4.29, 11.92], [-1.23, 0.51, 12.12], [-3.62, 1.86, 12.54], [-4.67, 7.05, 12.74], [-3.54, 5.57, 13.03], [-3.04, 8.14, 13.55], [-1.73, 3.69, 13.62], [-2.5, 0.96, 13.75], [-0.11, 3.95, 14.95], [-4.12, 1.22, 15.08], [-0.66, 5.74, 15.15], [-1.16, 8.32, 15.67], [-2.28, 6.83, 15.96], [-1.23, 3.05, 16.16], [-3.62, 4.4, 16.58], [-4.67, 0.62, 16.79], [-3.54, 8.11, 17.07], [-3.04, 1.71, 17.6], [-1.73, 6.23, 17.66], [-2.5, 3.5, 17.8], [-0.11, 6.49, 18.99], [-4.12, 3.76, 19.13], [-0.66, 8.29, 19.19], [-1.16, 1.88, 19.72], [-2.28, 0.4, 20.0], [-1.23, 5.59, 20.21], [-3.62, 6.94, 20.63], [-4.62, 3.12, 20.85], [-3.5, 1.65, 21.1], [-2.98, 4.22, 21.56], [-1.56, 8.7, 21.64], [-2.51, 6.01, 21.8], [-9.43, 0.31, 22.85], [-4.06, 6.14, 23.29], [-0.93, 1.91, 22.89], [-0.89, 4.43, 23.87], [-2.0, 2.88, 24.26], [-0.81, 8.42, 24.27], [-3.75, 2.07, 27.06], [-4.86, 5.58, 24.92], [-3.28, 4.64, 25.56], [-3.23, 7.42, 27.16], [-1.22, 3.76, 27.5], [-0.86, 0.48, 26.82], [-4.82, 7.47, 6.98], [-8.83, 5.41, 7.13], [-5.68, 0.23, 6.88], [-5.52, 2.97, 7.38], [-6.88, 1.7, 7.71], [-6.18, 6.71, 8.06], [-8.52, 8.15, 8.47], [-9.38, 4.39, 8.61], [-7.99, 3.12, 8.86], [-7.93, 5.57, 9.75], [-6.44, 1.05, 9.45], [-7.28, 7.32, 9.75], [-4.87, 1.4, 10.89], [-8.89, 7.74, 11.06], [-5.42, 3.18, 11.11], [-5.92, 5.8, 11.61], [-7.05, 4.29, 11.92], [-6.01, 0.51, 12.12], [-8.4, 1.86, 12.54], [-9.44, 7.05, 12.74], [-8.32, 5.57, 13.03], [-7.82, 8.14, 13.55], [-6.51, 3.69, 13.62], [-7.27, 0.96, 13.75], [-4.88, 3.95, 14.95], [-8.9, 1.22, 15.08], [-5.43, 5.74, 15.15], [-5.93, 8.32, 15.67], [-7.05, 6.83, 15.96], [-6.01, 3.05, 16.16], [-8.4, 4.4, 16.58], [-9.44, 0.62, 16.79], [-8.32, 8.11, 17.07], [-7.82, 1.71, 17.6], [-6.51, 6.23, 17.66], [-7.27, 3.5, 17.8], [-4.88, 6.49, 18.99], [-8.9, 3.76, 19.13], [-5.43, 8.29, 19.19], [-5.93, 1.88, 19.72], [-7.05, 0.4, 20.0], [-6.01, 5.59, 20.21], [-8.4, 6.94, 20.63], [-9.49, 3.2, 20.82], [-8.36, 1.71, 21.11], [-7.87, 4.27, 21.67], [-6.58, 8.72, 21.7], [-7.26, 6.01, 21.81], [-5.08, -0.09, 23.23], [-8.68, 6.44, 23.54], [-5.54, 1.82, 23.33], [-5.89, 4.21, 24.08], [-6.73, 2.45, 24.86], [-3.9, 9.16, 24.98], [-8.18, 1.46, 24.16], [-0.67, 6.32, 24.57], [-8.12, 3.76, 25.56], [-9.27, 6.16, 26.49], [-5.36, 4.48, 27.0], [-6.61, 8.42, 26.73], [-9.03, 1.26, 39.34], [-2.08, 1.21, 39.47], [-1.66, 5.73, 39.08], [-1.86, 3.43, 38.48], [-1.89, 8.0, 38.41], [-9.05, 8.33, 37.81], [-4.28, 7.61, 37.75], [-4.25, 1.23, 37.51], [-1.14, 1.23, 36.95], [-7.64, 1.23, 36.48], [-7.59, 7.5, 36.15], [-2.83, 8.4, 36.02], [-0.44, 8.01, 35.46], [-0.47, 3.51, 35.42], [-0.9, 5.75, 34.77], [-9.5, 1.25, 34.64], [-2.81, 1.25, 34.26], [-7.58, 8.69, 33.88], [-2.81, 7.13, 33.5], [-9.51, 7.14, 33.1], [-0.88, 2.67, 33.04], [-0.4, 4.9, 32.26], [-0.45, 0.38, 32.27], [-2.83, 0.02, 31.79], [-7.57, 0.86, 31.64], [-7.64, 7.19, 31.29], [-1.13, 7.16, 30.7], [-4.29, 7.19, 30.54], [-4.21, 0.92, 29.98], [-9.0, 0.07, 29.95], [-1.81, 0.49, 29.46], [-1.64, 4.65, 29.31], [-0.48, 2.42, 28.35], [-2.37, 6.9, 28.46], [-8.93, 7.23, 28.16], [-3.77, 9.19, 26.69], [-4.25, 5.74, 39.34], [-6.86, 5.7, 39.47], [-6.44, 1.24, 39.08], [-6.64, 7.92, 38.48], [-6.66, 3.52, 38.41], [-4.28, 3.84, 37.81], [-9.06, 3.12, 37.75], [-9.03, 5.72, 37.51], [-5.91, 5.72, 36.95], [-2.86, 5.72, 36.48], [-2.81, 3.01, 36.15], [-7.6, 3.91, 36.02], [-5.22, 3.52, 35.46], [-5.25, 7.99, 35.42], [-5.68, 1.26, 34.77], [-4.72, 5.73, 34.64], [-7.58, 5.74, 34.26], [-2.8, 4.2, 33.88], [-7.59, 2.64, 33.5], [-4.75, 2.66, 33.11], [-5.65, 7.13, 32.98], [-5.24, 0.41, 32.32], [-5.16, 4.87, 32.22], [-7.54, 4.53, 31.73], [-2.75, 5.33, 31.58], [-2.81, 2.64, 31.39], [-5.96, 2.68, 30.7], [-9.2, 2.67, 30.68], [-8.87, 5.32, 29.88], [-4.12, 4.32, 29.88], [-6.26, 4.7, 28.61], [-6.56, 0.45, 29.3], [-6.32, 7.06, 28.95], [-7.61, 2.61, 28.55], [-3.6, 3.83, 27.31], [-8.85, 4.38, 27.06]], "largest_force_eV_per_A": 0.074}, "notes_on_the_results": {"warnings": ["The joined cell has rearranged, moving an atom of O in TeO₂ by 2.9 Å and an atom of Ti in Ti₅Si₄ by 1.6 Å, and another search could end elsewhere.", "The crystals have begun to react or mix, and the values include that. These atoms have lost at least half of their shortest bonds to their own crystal, and are bonded to the other: 5 O of TeO₂ (from Te to Ti), 2 O of TeO₂ (from Te to Si), 2 Te of TeO₂ (from O to Si) and 2 Ti of Ti₅Si₄ (from Si to O)."]}, "run_times": ["structure search with the learned potential PET-MAD and D3 (192 atoms): 1,593 s on 16 vCPUs (AMD EPYC).", "r²SCAN+rVV10 potentials and edges of a bulk crystal in our DFT code (12 atoms): 5 s on 16 vCPUs (AMD EPYC).", "HSE06 band edges of a bulk crystal in our DFT code (12 atoms): 10 s on 16 vCPUs (AMD EPYC).", "r²SCAN+rVV10 relaxation of a slab in our DFT code, 8 runs (72 to 192 atoms): 43 to 1,819 s each on 16 vCPUs (AMD EPYC, Intel Xeon).", "r²SCAN+rVV10 single point of a slab in our DFT code, 7 runs (72 to 192 atoms): 56 to 553 s each on 16 vCPUs (AMD EPYC, Intel Xeon)."]}